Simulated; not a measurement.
{"formula": "TlGdSiS4", "space_group": "P2_1", "property": "effective masses", "method": {"name": "r²SCAN+rVV10 without spin–orbit coupling or phonons, as the bare bands' conductivity masses, averaged over each edge's carriers at 300 K", "program": "The DFT code and BoltzTraP2 26.3.1"}, "notes": ["A carrier's mass is the harmonic mean over directions.", "The distance to the next band is the least at one k-point, among the states within 0.1 eV of the edge.", "Spin–orbit coupling on its heavy atoms can change the masses markedly.", "The moments are held in their order, which a real crystal may have lost at 300 K. Another order, even of nearly the same energy, can halve or double a heavy mass.", "Coordinates of k are in the reciprocal axes of the conventional cell.", "The remaining notes are on the crystal's structure and ground state.", "The gap in r²SCAN+rVV10 is typically 20 to 30% too narrow, by our tests.", "With spin–orbit coupling a gap in r²SCAN+rVV10 is usually too narrow, so it needn't be nearer the real one than the gap without.", "r²SCAN+rVV10 can choose the wrong magnetic order, or give one to a crystal that really has none."], "caution": "Some of these results are doubtful; see the notes after them.", "structure": {"cell": {"a": 6.39, "b": 6.564, "c": 8.574, "beta": 108.3}, "sites": [["Tl", "2a", 0.2352, 0, 0.432], ["Gd", "2a", 0.2675, 0.0166, 0.9476], ["Si", "2a", 0.2859, 0.4827, 0.1808], ["S", "2a", 0.0852, 0.4349, 0.9333], ["S", "2a", 0.0924, 0.4835, 0.3383], ["S", "2a", 0.4829, 0.7496, 0.2085], ["S", "2a", 0.4752, 0.7462, 0.7745]], "relaxed_in": "r²SCAN+rVV10", "starting_structure": "a guess, made by putting other elements into another crystal's structure, and relaxing or resizing it with learned potentials"}, "values": {"electron_mass_mₑ": 23, "electron_masses_by_direction_mₑ": {"normal to the ab plane": 18, "along a": 26, "along b": 27}, "electron_density_of_states_mass_mₑ": 9.9, "effective_density_of_conduction_states_at_300_K_per_cm3": 7.8e+20, "conduction_bottom_at": "Γ", "distance_to_the_next_conduction_band_of_its_spin_eV": 0.01, "hole_mass_mₑ": 1.3, "hole_masses_by_direction_mₑ": {"at 11° from c": 0.57, "at 11° from the normal to the bc plane": 2.5, "along b": 4.6}, "hole_density_of_states_mass_mₑ": 2.8, "effective_density_of_valence_states_at_300_K_per_cm3": 1.2e+20, "valence_top_at": "zone-boundary point k = (0, 0, 0.5)", "distance_to_the_next_valence_band_of_its_spin_eV": 0.05}, "ground_state": {"method": "r²SCAN+rVV10", "program": "dft", "energy_above_hull_meV_per_atom": 0, "magnetic_order": "antiferromagnetic", "kind_of_order_is_decided_in_this_method": false}, "notes_on_the_results": {"notes": ["HSE06 puts the conduction bottom at zone-boundary point k = (0.5, 0, −0.5), so the electrons' masses may differ from these.", "The conduction bottom is probably gadolinium's empty 4f level, as it chiefly was in 161 of the 162 similar crystals with such heavy electrons whose edges we analysed. The electrons' masses then depend strongly on where that level falls, and in one repeat a second code's was nearly three times as heavy.", "The remaining notes are on the crystal's structure and ground state.", "The magnetic order is undecided, since the lowest states are too close to rank with confidence.", "The gap depends on the order: in r²SCAN+rVV10 and on the same k-points, another state, with a net moment of 7.0 μB per formula unit, has a gap that is 0.07 eV narrower."], "on_the_method": {"known_error": "We have no test on magnets or on bands as narrow as its electrons', whose masses depend strongly on the functional, and whose real carriers often hop as small polarons."}}, "run_times": {"this_property": ["r²SCAN+rVV10 single point with band energies, 5 runs (14 atoms, 120 k-points, spin-polarised): from 35 s (bands at 82 k-points) to 99 s (bands at 320 k-points) on 16 vCPUs, summing to 5.4 min.", "BoltzTraP2, band interpolation and Boltzmann transport (14 atoms, 26 bands, 607 irreducible k-points): 9 s on 4 vCPUs (AMD EPYC).", "Together these used 87 vCPU-minutes."]}}